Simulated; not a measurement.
{"title": "O dissolved in V, between its sites and at its vacancies", "series": ["Light impurities in V, at vacancies", "Light impurities in V, between the sites", "O in elemental metals, at vacancies", "O in elemental metals, between the sites"], "method": "Plane-wave PAW DFT in VASP 6.6.1, in a neutral periodic cell of the ideal crystal, of fixed size, with no spin–orbit coupling. The supercells have no spin, though PBEsol tested the guest's main structures for a moment. The learned potentials PET-MAD-S 1.6 and PET-OMAD-S 1.0 proposed structures and shaped the optimiser's steps, and give none of the values. r²SCAN relaxed them with quicker settings: a coarse 2×2×2 k-mesh, a smearing of 0.2 eV, a cutoff of 400 eV, and softer PAW datasets, some with fewer semicore shells. Those also gave the guest's force constants, by central differences with the host held still. Its final energies are single points at 500 eV, with the recommended or harder datasets, on a 5×5×5 mesh in the coarse mesh's density (Harris's energy), extrapolated from a smearing of 0.1 eV to none. For those each structure was given any symmetry that it had within 0.1 Å, and stretched to those datasets' lattice, which was relaxed at 800 eV. r²SCAN+rVV10, PBEsol and RPBE gave single points at those structures on the coarse mesh, stretched to each one's own lattice (for r²SCAN+rVV10 only to first order, by the pressure), and take r²SCAN's correction for the mesh and its force constants. Each relaxed its own gases and elements.", "search": "Each potential relaxed the guest from starts all over the crystal and within 2.8 Å of each vacancy, and shook the lowest forms. r²SCAN screened the unlike low ones by single points, and relaxed the likeliest. A lower form can be missed, and the guest meets no other defect or guest. Twenty random cases were searched again, harder and from another seed but with the same potentials. They gave no lower interstitial, and one trap that was 0.04 eV lower. ", "definitions": "A solution energy is that of putting one guest atom in the crystal, in the lowest form found, and is positive where that costs energy. It's static unless it has the zero-point energies, of the guest and the gas alone. At a vacancy the guest may take the empty site or lie beside it, and the removed atom joins the host. A binding energy is that gained when an interstitial guest meets a vacancy that is already there. A solubility is the guests per host atom in equilibrium with 1 bar of each named gas, for an ideal gas and guests that don't meet. Above about −2 it only says how far the guest's activity must fall for the solution to be dilute, and any compound that the guest forms with the host would cap it. Values at a temperature count the guest's own harmonic vibrations and its equivalent places, but not the host's vibrations, expansion, melting or changes of phase, which can be worth a decade or two. A relaxation volume is the defect's swelling of the crystal at a fixed shape: the rise in the cell's pressure times its volume, over the bulk modulus for an even scaling of the perfect crystal. A free crystal's can differ much where the crystal is anisotropic or its atoms shift under pressure, and a small one even in sign. The strain energy is roughly what the even swelling would release, and hasn't been taken off.", "known_errors": "The main method was set against measurements of B, C, N or O in metals, few of which are the metals of chips: 4 heats of solution were off by 35% on average (0.32 eV, at worst 0.76, and 1 too high), and their changes between hosts by 29%, with the right sign in 3 of the 3 large ones; 3 heats of solution under −2 eV were off by 3% on average (0.18 eV, at worst 0.25, and 2 too high), and their changes between hosts by 15%, with the right sign in 2 of the 2 large ones; 3 solubilities were off by 1.6 decades on average (at worst 1.6, and 1 too high). That missed our marks for the heats of solution. Any other quantity here is unchecked. In tests, a still finer mesh moved solution and binding energies by up to 0.07 eV (6%) in eight cases, harder datasets at 600 eV by up to 0.04 eV (1%) in six, and a self-consistent density moved five solution energies by up to 0.03 eV (1%). Seventeen metals' vacancies were within 3% of a second program's. The fine mesh's own correction can be 0.6 eV (20 to 60%), so the other methods, which borrow it, aren't wholly independent. The cell's size wasn't tested. Relaxation volumes come from the coarse mesh, and were up to 12% off for five interstitials, and probably about 20% for copper's vacancy, though one doubtful test gave 50%.", "doubts": ["In tests with spin in another program, r²SCAN gave this crystal moments, alone or around a vacancy, which are probably an error of that functional. These runs leave them out."], "host": {"name": "V", "structure": "body-centred cubic", "space_group": "Im-3m (229)", "r²SCAN lattice constants, Å": [2.986, 2.986, 2.986], "r²SCAN bulk modulus, under a uniform stretch with no relaxation, GPa": 194, "supercell": "108 sites, about 13 Å or more from their images"}, "forms": {"as an interstitial": {"solution energy, eV": {"from O₂ gas": {"static": {"r²SCAN": -4.79, "r²SCAN+rVV10": -4.92, "PBEsol": -4.57, "RPBE": -3.83}, "with zero-point energies": {"r²SCAN": -4.75, "r²SCAN+rVV10": -4.88, "PBEsol": -4.53, "RPBE": -3.79}}, "from H₂O, leaving H₂": {"static": {"r²SCAN": -2.31, "r²SCAN+rVV10": -2.43, "PBEsol": -1.94, "RPBE": -1.47}, "with zero-point energies": {"r²SCAN": -2.52, "r²SCAN+rVV10": -2.64, "PBEsol": -2.14, "RPBE": -1.67}}}, "agreement": "r²SCAN, r²SCAN+rVV10, PBEsol and RPBE put the static solution energy from O₂ gas from -4.92 to -3.83 eV, a spread of 23% of r²SCAN's value.", "log₁₀ of the solubility in this form": {"under O₂": {"100 °C": {"r²SCAN": 60.1, "r²SCAN+rVV10": 61.8, "PBEsol": 57.1, "RPBE": 47.1}, "400 °C": {"r²SCAN": 31.4, "r²SCAN+rVV10": 32.3, "PBEsol": 29.7, "RPBE": 24.2}, "800 °C": {"r²SCAN": 18.1, "r²SCAN+rVV10": 18.7, "PBEsol": 17.1, "RPBE": 13.6}}, "under H₂O and H₂": {"100 °C": {"r²SCAN": 31.8, "r²SCAN+rVV10": 33.5, "PBEsol": 26.7, "RPBE": 20.3}, "400 °C": {"r²SCAN": 16.8, "r²SCAN+rVV10": 17.8, "PBEsol": 14.0, "RPBE": 10.5}, "800 °C": {"r²SCAN": 10.1, "r²SCAN+rVV10": 10.7, "PBEsol": 8.3, "RPBE": 6.1}}}, "r²SCAN's lowest form": {"form": "The guest lies 1.49 Å from the nearest site, which is one of V.", "guest's nearest atoms' distances, Å": {"V": [1.9, 1.9, 2.05, 2.05, 2.05, 2.05]}, "guest's Bader charge, e": -1.38, "guest's Bader volume, Å³": 8.3, "quanta of the guest's vibrations, meV": [54, 54, 84], "relaxation volume, Å³": 5.8, "strain energy of the fixed cell, eV": 0.01, "atoms around the guest (x y z from it, Å)": "V 0.00 0.00 -1.90; V 0.00 0.00 1.90; V 1.45 -1.45 0.00; V -1.45 1.45 0.00; V 1.45 1.45 0.00; V -1.45 -1.45 0.00; V 0.00 -2.99 1.52; V -2.99 0.00 1.52; V 2.99 0.00 -1.52; V 0.00 2.99 -1.52; V 2.99 0.00 1.52; V 0.00 2.99 1.52; V 0.00 -2.99 -1.52; V -2.99 0.00 -1.52"}}, "at a vacancy": {"lone vacancy's formation energy, eV": {"r²SCAN": 2.6, "r²SCAN+rVV10": 2.69, "PBEsol": 2.57, "RPBE": 2.38}, "solution energy, with the making of the vacancy, eV": {"from O₂ gas": {"static": {"r²SCAN": -2.57, "r²SCAN+rVV10": -2.61, "PBEsol": -2.47, "RPBE": -1.93}, "with zero-point energies": {"r²SCAN": -2.52, "r²SCAN+rVV10": -2.57, "PBEsol": -2.43, "RPBE": -1.88}}, "from H₂O, leaving H₂": {"static": {"r²SCAN": -0.08, "r²SCAN+rVV10": -0.12, "PBEsol": 0.17, "RPBE": 0.44}, "with zero-point energies": {"r²SCAN": -0.29, "r²SCAN+rVV10": -0.34, "PBEsol": -0.04, "RPBE": 0.24}}}, "binding energy, eV": {"static": {"r²SCAN": 0.37, "r²SCAN+rVV10": 0.38, "PBEsol": 0.47, "RPBE": 0.47}, "with zero-point energies": {"r²SCAN": 0.38, "r²SCAN+rVV10": 0.39, "PBEsol": 0.47, "RPBE": 0.47}}, "agreement": "r²SCAN, r²SCAN+rVV10, PBEsol and RPBE put the static binding energy from 0.37 to 0.47 eV, a spread of 27% of r²SCAN's value.", "log₁₀ of the vacancies per host atom that would trap half of the guests": {"100 °C": {"r²SCAN": -5.4, "r²SCAN+rVV10": -5.5, "PBEsol": -6.7, "RPBE": -6.7}, "400 °C": {"r²SCAN": -3.1, "r²SCAN+rVV10": -3.2, "PBEsol": -3.8, "RPBE": -3.8}, "800 °C": {"r²SCAN": -2.1, "r²SCAN+rVV10": -2.1, "PBEsol": -2.5, "RPBE": -2.5}}, "log₁₀ of the solubility in this form, with vacancies in equilibrium": {"under O₂": {"100 °C": {"r²SCAN": 30.3, "r²SCAN+rVV10": 30.9, "PBEsol": 29.0, "RPBE": 21.6}, "400 °C": {"r²SCAN": 15.0, "r²SCAN+rVV10": 15.4, "PBEsol": 14.3, "RPBE": 10.2}, "800 °C": {"r²SCAN": 8.0, "r²SCAN+rVV10": 8.2, "PBEsol": 7.5, "RPBE": 5.0}}, "under H₂O and H₂": {"100 °C": {"r²SCAN": 2.0, "r²SCAN+rVV10": 2.6, "PBEsol": -1.4, "RPBE": -5.1}, "400 °C": {"r²SCAN": 0.5, "r²SCAN+rVV10": 0.8, "PBEsol": -1.4, "RPBE": -3.5}, "800 °C": {"r²SCAN": -0.1, "r²SCAN+rVV10": 0.1, "PBEsol": -1.3, "RPBE": -2.6}}}, "in r²SCAN": {"form": "The guest lies 1.46 Å from the nearest site, which is one of V. Site with no atom of its own within 0.7 Å: V (1.5 Å from the guest).", "guest's nearest atoms' distances, Å": {"V": [1.95, 1.97, 1.97, 1.97, 1.97]}, "guest's Bader charge, e": -1.32, "guest's Bader volume, Å³": 9.3, "quanta of the guest's vibrations, meV": [58, 63, 63], "relaxation volume, Å³": -1.5, "strain energy of the fixed cell, eV": 0.0, "atoms around the guest (x y z from it, Å)": "V -1.95 0.00 0.00; V -0.01 1.39 1.39; V -0.01 -1.39 -1.39; V -0.01 1.39 -1.39; V -0.01 -1.39 1.39; V -1.55 2.99 0.00; V -1.55 0.00 2.99; V -1.55 0.00 -2.99; V -1.55 -2.99 0.00; V 1.45 3.04 0.00; V 1.45 0.00 3.04; V 1.45 0.00 -3.04; V 1.45 -3.04 0.00"}}}, "run_times": ["a perfect crystal, relaxed in r²SCAN in VASP, 3 runs (1 atoms): 53 to 103 s each on 32 vCPUs (AMD EPYC, Intel Xeon).", "a perfect crystal, relaxed in PBEsol in VASP, 2 runs (1 atoms): 34 to 40 s each on 32 vCPUs (AMD EPYC, Intel Xeon).", "a perfect crystal, relaxed in RPBE in VASP, 2 runs (1 atoms): 36 to 37 s each on 32 vCPUs (Intel Xeon).", "a perfect crystal, relaxed in r²SCAN+rVV10 in VASP, 2 runs (1 atoms): 78 to 111 s each on 32 vCPUs (AMD EPYC).", "a reference gas, relaxed in r²SCAN in VASP, with its vibrations, 3 runs (2 to 3 atoms): 197 to 478 s each on 16 vCPUs (AMD EPYC).", "a reference gas, relaxed in PBEsol in VASP, with its vibrations, 3 runs (2 to 3 atoms): 195 to 297 s each on 16 vCPUs (AMD EPYC, Intel Xeon).", "a reference gas, relaxed in RPBE in VASP, with its vibrations, 3 runs (2 to 3 atoms): 90 to 297 s each on 16 vCPUs (AMD EPYC, Intel Xeon).", "a reference gas, relaxed in r²SCAN+rVV10 in VASP, with its vibrations, 3 runs (2 to 3 atoms): 550 to 1,077 s each on 16 vCPUs (AMD EPYC).", "single points in r²SCAN and r²SCAN+rVV10 in VASP, with Bader charges by critic2, and r²SCAN's levels on the fine mesh, 5 runs (107 to 109 atoms): 4,660 to 11,758 s each on 32 vCPUs (AMD EPYC, Intel Xeon).", "a PBEsol single point in VASP, on the coarse mesh, 5 runs (107 to 109 atoms): 1,261 to 2,498 s each on 16 vCPUs (AMD EPYC).", "a RPBE single point in VASP, on the coarse mesh, 5 runs (107 to 109 atoms): 1,158 to 2,617 s each on 16 vCPUs (AMD EPYC, Intel Xeon).", "a search for forms and paths with the learned potential PET-MAD-S 1.6, which only proposes structures (109 atoms): 416 s on 8 vCPUs (AMD EPYC).", "a search for forms and paths with the learned potential PET-OMAD-S 1.0, which only proposes structures (109 atoms): 689 s on 8 vCPUs (AMD EPYC).", "the choice of the next runs, with any further paths from the learned potential PET-MAD-S 1.6, 5 runs: 2 s each on 4 vCPUs (AMD EPYC, Intel Xeon).", "a r²SCAN single point in VASP, to screen a proposed structure, 6 runs (108 to 109 atoms): 1,677 to 2,821 s each on 16 vCPUs (AMD EPYC, Intel Xeon).", "a r²SCAN relaxation in VASP, with the guest's force constants, 2 runs (108 to 109 atoms): 2,876 to 3,950 s each on 32 vCPUs (AMD EPYC, Intel Xeon).", "a r²SCAN search for a saddle in VASP, with the guest's force constants and a descent to its ends (109 atoms): 2,297 s on 32 vCPUs (AMD EPYC).", "a r²SCAN search for a saddle in VASP, from an elastic band, with the guest's force constants and a descent to its ends (109 atoms): 20,261 s on 32 vCPUs (AMD EPYC).", "PBEsol single points in VASP, with and without spin, 3 runs (108 to 109 atoms): 3,564 to 4,291 s each on 16 vCPUs (AMD EPYC).", "a search for single sites' forms with the learned potential PET-MAD-S 1.6, which only proposes structures (107 atoms): 223 s on 4 vCPUs (AMD EPYC).", "a search for single sites' forms with the learned potential PET-OMat-S 1.0, which only proposes structures (107 atoms): 141 s on 4 vCPUs (AMD EPYC).", "a r²SCAN relaxation in VASP (107 atoms): 2,566 s on 32 vCPUs (AMD EPYC).", "a search for the guest's forms at a vacancy with the learned potential PET-MAD-S 1.6, which only proposes structures (108 atoms): 212 s on 8 vCPUs (AMD EPYC).", "a search for the guest's forms at a vacancy with the learned potential PET-OMAD-S 1.0, which only proposes structures (108 atoms): 212 s on 8 vCPUs (AMD EPYC)."]}